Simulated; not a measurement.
{"material": "I4/mmm Bi₂O₂Se(101) on P6₃/mmc CuScO₂(10-10)", "family": "junctions of semiconductors and insulators", "design": {"substrate": "CuScO2", "film": "Bi2O2Se", "fit": 1}, "method": "One abrupt interface between two stoichiometric slabs in vacuum, at 0 K, with the film strained to the substrate. Indices are on the axes of each space group's standard setting. Each crystal was relaxed beforehand in r²SCAN+rVV10 in VASP. The learned potential PET-MAD ranked its faces and endings, and with D3 chose the arrangement, and but for magnetic metals and some other magnets set the film's thinning and inner displacements and each slab's far face, which DFT holds as they are. r²SCAN+rVV10 in our DFT code (PAW, 480 eV, dipole correction) relaxed up to 6 Å on each side of the interface, and the same atoms of each slab alone, for up to three pairs of endings. The values are those of the pair with the highest work of separation less the cost of its two cuts, which is the potential's less what the bare slabs gain in DFT. Band edges are those of the unstrained bulk crystals in HSE06, plus any spin–orbit shift, lined up by the atoms' potentials in each slab's middle, and followed to the interface along any field there. The spin–orbit shifts of Bi₂O₂Se are HSE06's own, on that build. They're how far the whole zone's edges move, against the mean potential, when the coupling is turned on. The spin–orbit shifts of CuScO₂ are from r²SCAN in VASP.", "check_against_measurements": {"summary": "The valence offsets were compared with published measurements on 103 pairs, whatever face was measured, and the conduction offsets on 40, many of them derived from measured gaps. They were 0.91 and 0.93 eV off (root mean square). Half of the valence offsets were within 0.38 eV, but 19 missed by over 1 eV, and the worst by 3.9 eV. Sorted afterwards, those with a face that is said to be made neutral by a partly filled plane, or with a warning of a field, did no better than predicting no change, and those with a gap of over 6 eV were about 1.2 eV off. The work and the dipole are unchecked. About a fifth of the library was added after this comparison: most of its magnets, ordered alloys and semimetals, every crystal of over 24 atoms, and those with Pr, Nd or a noble gas.", "properties": {"valence offset": {"bar": "missed, with a mean error in a change of 0.92 eV, against a bar of 0.35 and 1.76 for predicting no change", "least_change_taken_as_resolved": "0.95 eV"}, "conduction offset": {"bar": "missed, with a mean error in a change of 0.70 eV, against a bar of 0.35 and 1.42 for predicting no change", "least_change_taken_as_resolved": "0.95 eV"}}}, "known_limit": "Our DFT code often warns that a k-mesh, which is shifted off Γ, lacks the crystal's symmetry. For 107 bulk crystals with that warning, the HSE06 gaps were within 0.1 eV of VASP's. Its effect on the slabs is untested.", "warnings": ["Nothing tests how far the two crystals would react in time, or whether this interface could be grown. Other faces, endings or oxygen contents can give very different values."], "caution": "Some of these results are doubtful; see the notes after them.", "substrate": {"formula": "CuScO2", "space_group": "P6_3/mmc", "lattice_lengths_A": [3.212, 3.212, 11.378], "face": "(10-10)", "cells_in_the_ending": 1, "outer_planes_before_relaxing": "CuO₂, Sc₂ at 0.9 Å, CuO₂ at 1.9 Å, CuO₂ at 2.8 Å", "on_the_relaxed_bare_face": "each element's outermost atom lies at a depth of 0.0 Å for O, 0.1 Å for Cu and 0.9 Å for Sc", "hse06_gap_eV": 3.65, "r2scan_rvv10_gap_without_spin_orbit_coupling_eV": 2.55, "spin_orbit_coupling_included": true, "bare_ionisation_energy_eV": 5.73, "bare_electron_affinity_eV": 2.08}, "film": {"formula": "Bi2O2Se", "space_group": "I4/mmm", "lattice_lengths_A": [3.884, 3.884, 12.224], "face": "(101)", "cells_in_the_ending": 1, "outer_planes_before_relaxing": "Bi, O at 0.4 Å, Se at 1.3 Å, O at 2.2 Å", "on_the_relaxed_bare_face": "each element's outermost atom lies at a depth of 0.0 Å for Bi, 0.2 Å for O and 1.0 Å for Se", "note": "The lattice lengths are the unstrained crystal's, and the bare levels the strained film's.", "hse06_gap_eV": 0.86, "r2scan_rvv10_gap_without_spin_orbit_coupling_eV": 0.85, "spin_orbit_coupling_included": true, "bare_ionisation_energy_eV": 4.76, "bare_electron_affinity_eV": 3.9}, "fit": "3 cells of Bi₂O₂Se(101) on 2 of CuScO₂(10-10), with [11-1] along [1-210], in 73.1 Å² and 202 atoms; the film is strained by +2.0% and −4.1% in the plane and +1.0% along its normal", "values": {"valence_offset_eV": 0.57, "conduction_offset_eV": -2.22, "work_of_separation_J_per_m2": 0.46, "shortest_distance_across_A": 2.24, "interface_dipole_eV": -0.4, "alignment": "straddling (type I), with the lower conduction edge in Bi₂O₂Se and the higher valence edge in Bi₂O₂Se"}, "standard_errors": {}, "definitions": {"valence_offset_eV": "The film's valence edge less the substrate's.", "conduction_offset_eV": "The film's conduction edge less the substrate's.", "work_of_separation_J_per_m2": "The energy to part the interface into two relaxed slabs, with the film still strained.", "shortest_distance_across_A": "The shortest distance between an atom of the substrate and one of the film.", "interface_dipole_eV": "How far joining raises the film's levels against the substrate's, from where a common vacuum level puts them."}, "search": ["the learned potential PET-MAD, with D3's dispersion, relaxed 32 placings, and has a work of separation of 0.54 J/m² for this one", "CuScO₂ ends, before relaxing and in one cell of its face, in CuO₂, Sc₂ at 0.9 Å, CuO₂ at 1.9 Å, CuO₂ at 2.8 Å", "Bi₂O₂Se ends, before relaxing and in one cell of its face, in Bi, O at 0.4 Å, Se at 1.3 Å, O at 2.2 Å"], "other_endings": [], "bonding": "shortest distance across 2.24 Å (O–Sc, the film's atom first); contacts within 1.17 times their covalent radii and 0.7 Å of both atoms' shortest: O–Sc 1.4 per nm² at 2.24 Å, Bi–O 1.4 per nm² at 2.41 Å, Bi–Cu 2.7 per nm² at 3.16–3.25 Å, Bi–Sc 1.4 per nm² at 3.25 Å", "structure": {"cell_A": [[-6.424, 0.0, 0.0], [-3.212, -11.378, 0.0], [0.0, 0.0, 56.0]], "symbols": "Cu O O Sc Sc Cu O O Cu O O Sc Sc Cu O O Cu O O Sc Sc Cu O O Cu O O Sc Sc Cu O O Cu O O Sc Sc Cu O O Cu O O Sc Sc Cu O O Cu O O Sc Sc Cu O O Cu O O Sc Sc Cu O O Cu O O Sc Sc Cu O O Cu O O Sc Sc Cu O O Cu O O Sc Sc Cu O O Cu O O Sc Sc Cu O O Cu O O Sc Sc Cu O O Cu O O Sc Sc Cu O O Bi O Se O Bi Bi O Se O Bi Bi O Se O Bi Bi O Se O Bi Bi O Se O Bi Bi O Se O Bi Bi O Se O Bi Bi O Se O Bi Bi O Se O Bi Bi O Se O Bi Bi O Se O Bi Bi O Se O Bi Bi O Se O Bi Bi O Se O Bi Bi O Se O Bi Bi O Se O Bi Bi O Se O Bi Bi O Se O Bi", "substrate_atoms": 112, "positions_from_the_learned_potential_A": [[-4.82, -8.54, 7.48], [-4.82, -10.35, 7.44], [-4.83, -6.72, 7.45], [-6.42, -11.17, 8.32], [-6.43, -5.9, 8.32], [-4.82, -2.85, 9.31], [-4.81, -1.02, 9.17], [-4.82, -4.67, 9.17], [-6.42, -8.53, 10.18], [-6.42, -10.36, 10.18], [-6.43, -6.71, 10.18], [-1.61, -0.05, 11.05], [-4.82, -5.63, 11.05], [-6.42, -2.84, 11.96], [-6.42, -1.03, 11.99], [-6.43, -4.66, 11.99], [-4.82, -8.53, 12.89], [-4.82, -10.36, 12.89], [-4.82, -6.71, 12.89], [-3.21, 0.0, 13.82], [-6.42, -5.69, 13.82], [-4.82, -2.84, 14.74], [-4.82, -1.02, 14.74], [-4.82, -4.67, 14.74], [-6.42, -8.53, 15.67], [-6.42, -10.36, 15.67], [-6.42, -6.71, 15.67], [-1.61, 0.0, 16.6], [-4.82, -5.69, 16.6], [-3.21, -2.84, 17.52], [-3.21, -1.02, 17.52], [-3.21, -4.67, 17.52], [-4.82, -8.53, 18.45], [-4.82, -10.36, 18.45], [-4.82, -6.71, 18.45], [-3.21, 0.0, 19.38], [-6.42, -5.69, 19.38], [-4.82, -2.84, 20.31], [-4.82, -1.02, 20.31], [-4.82, -4.67, 20.31], [-6.43, -8.53, 21.23], [-6.43, -10.34, 21.21], [-6.44, -6.71, 21.22], [-4.8, -11.33, 22.11], [-4.86, -5.7, 22.15], [-3.21, -2.81, 23.01], [-3.2, -0.97, 23.02], [-3.23, -4.64, 22.98], [-4.78, -8.51, 23.87], [-4.76, -10.32, 23.97], [-4.84, -6.71, 24.05], [-6.4, -11.36, 24.77], [-6.41, -5.65, 25.18], [-4.84, -2.85, 25.61], [-4.74, -1.03, 25.6], [-4.75, -4.66, 25.73], [-8.03, -8.54, 7.48], [-8.03, -10.35, 7.44], [-8.04, -6.72, 7.45], [-3.21, -11.17, 8.32], [-3.22, -5.9, 8.32], [-1.6, -2.85, 9.31], [-1.6, -1.02, 9.17], [-1.61, -4.67, 9.17], [-3.21, -8.53, 10.18], [-3.21, -10.36, 10.18], [-3.21, -6.71, 10.18], [-4.82, -0.05, 11.05], [-1.61, -5.63, 11.05], [-3.21, -2.84, 11.96], [-3.21, -1.03, 11.99], [-3.21, -4.66, 11.99], [-8.03, -8.53, 12.89], [-8.03, -10.36, 12.89], [-8.03, -6.71, 12.89], [-6.42, 0.0, 13.82], [-3.21, -5.69, 13.82], [-1.61, -2.84, 14.74], [-1.61, -1.02, 14.74], [-1.61, -4.67, 14.74], [-3.21, -8.53, 15.67], [-3.21, -10.36, 15.67], [-3.21, -6.71, 15.67], [-4.82, 0.0, 16.6], [-8.03, -5.69, 16.6], [-6.42, -2.84, 17.52], [-6.42, -1.02, 17.52], [-6.42, -4.67, 17.52], [-8.03, -8.53, 18.45], [-8.03, -10.36, 18.45], [-8.03, -6.71, 18.45], [-6.42, 0.0, 19.38], [-3.21, -5.69, 19.38], [-1.61, -2.84, 20.31], [-1.61, -1.02, 20.31], [-1.61, -4.67, 20.31], [-3.21, -8.51, 21.25], [-3.2, -10.34, 21.21], [-3.21, -6.7, 21.24], [-8.04, -11.34, 22.12], [-8.0, -5.69, 22.17], [-6.42, -2.86, 23.12], [-6.42, -1.01, 23.05], [-6.41, -4.7, 23.12], [-8.08, -8.5, 23.92], [-8.07, -10.31, 24.01], [-8.04, -6.7, 24.08], [-6.41, -0.14, 24.91], [-3.25, -5.55, 24.76], [-1.5, -2.7, 25.45], [-1.67, -0.91, 25.75], [-1.63, -4.51, 25.52], [-0.38, -0.23, 48.56], [-1.03, -2.35, 48.38], [-4.47, -1.39, 47.48], [-1.21, -0.37, 46.58], [-1.81, -2.6, 46.38], [-9.17, -11.34, 44.93], [-6.65, -2.13, 44.66], [-3.46, -1.14, 43.74], [-0.25, -0.12, 42.81], [-0.85, -2.32, 42.46], [-3.93, -3.41, 41.28], [-5.59, -1.82, 40.93], [-2.38, -0.8, 40.0], [-8.81, -11.15, 39.07], [-6.2, -1.97, 38.72], [-2.85, -3.06, 37.54], [-4.51, -1.47, 37.19], [-1.3, -0.45, 36.26], [-3.45, -3.22, 35.33], [-5.12, -1.62, 34.98], [-1.77, -2.71, 33.8], [-3.43, -1.12, 33.45], [-0.26, -0.09, 32.52], [-2.44, -2.93, 31.63], [-4.12, -1.28, 31.35], [-0.78, -2.54, 30.09], [-2.44, -0.82, 29.79], [-9.05, -11.16, 28.55], [-1.53, -2.75, 28.02], [-3.19, -1.24, 27.77], [-5.73, -4.02, 48.56], [-6.38, -6.15, 48.38], [-3.39, -5.18, 47.48], [-6.56, -4.17, 46.58], [-7.16, -6.4, 46.38], [-4.89, -3.75, 44.93], [-5.58, -5.93, 44.66], [-2.39, -4.94, 43.74], [-5.61, -3.91, 42.81], [-6.21, -6.11, 42.46], [-2.86, -7.2, 41.28], [-4.52, -5.61, 40.93], [-1.31, -4.59, 40.0], [-4.53, -3.56, 39.07], [-5.13, -5.76, 38.72], [-8.2, -6.85, 37.54], [-3.44, -5.26, 37.19], [-6.66, -4.24, 36.26], [-2.38, -7.01, 35.33], [-4.05, -5.41, 34.98], [-7.12, -6.5, 33.8], [-2.36, -4.92, 33.45], [-5.6, -3.87, 32.61], [-7.79, -6.73, 31.67], [-3.05, -5.2, 31.36], [-6.03, -6.23, 29.39], [-1.37, -4.73, 29.79], [-4.65, -3.58, 28.99], [-6.83, -6.18, 27.37], [-2.3, -4.83, 27.79], [-4.66, -7.81, 48.56], [-5.31, -9.94, 48.38], [-8.75, -8.97, 47.48], [-5.49, -7.96, 46.58], [-6.09, -10.19, 46.38], [-3.82, -7.55, 44.93], [-4.51, -9.72, 44.66], [-7.75, -8.73, 43.74], [-4.54, -7.71, 42.81], [-5.14, -9.9, 42.46], [-8.21, -10.99, 41.28], [-3.45, -9.4, 40.93], [-6.66, -8.38, 40.0], [-3.46, -7.36, 39.07], [-4.06, -9.56, 38.72], [-7.13, -10.64, 37.54], [-8.8, -9.06, 37.19], [-5.58, -8.03, 36.26], [-7.73, -10.8, 35.33], [-2.98, -9.21, 34.98], [-6.05, -10.3, 33.8], [-7.72, -8.71, 33.45], [-4.54, -7.72, 32.52], [-6.71, -10.43, 31.59], [-8.41, -8.82, 31.34], [-5.12, -10.0, 29.81], [-6.87, -8.41, 29.46], [-3.55, -7.46, 28.62], [-5.96, -10.34, 27.72], [-7.74, -9.0, 27.59]], "relaxed_positions_A": [[-4.82, -8.54, 7.48], [-4.82, -10.35, 7.44], [-4.83, -6.72, 7.45], [-6.42, -11.17, 8.32], [-6.43, -5.9, 8.32], [-4.82, -2.85, 9.31], [-4.81, -1.02, 9.17], [-4.82, -4.67, 9.17], [-6.42, -8.53, 10.18], [-6.42, -10.36, 10.18], [-6.43, -6.71, 10.18], [-1.61, -0.05, 11.05], [-4.82, -5.63, 11.05], [-6.42, -2.84, 11.96], [-6.42, -1.03, 11.99], [-6.43, -4.66, 11.99], [-4.82, -8.53, 12.89], [-4.82, -10.36, 12.89], [-4.82, -6.71, 12.89], [-3.21, 0.0, 13.82], [-6.42, -5.69, 13.82], [-4.82, -2.84, 14.74], [-4.82, -1.02, 14.74], [-4.82, -4.67, 14.74], [-6.42, -8.53, 15.67], [-6.42, -10.36, 15.67], [-6.42, -6.71, 15.67], [-1.61, 0.0, 16.6], [-4.82, -5.69, 16.6], [-3.21, -2.84, 17.52], [-3.21, -1.02, 17.52], [-3.21, -4.67, 17.52], [-4.82, -8.53, 18.45], [-4.82, -10.36, 18.45], [-4.82, -6.71, 18.45], [-3.21, 0.0, 19.38], [-6.42, -5.69, 19.38], [-4.82, -2.84, 20.31], [-4.82, -1.02, 20.31], [-4.82, -4.67, 20.31], [-6.43, -8.53, 21.22], [-6.42, -10.34, 21.21], [-6.43, -6.71, 21.22], [-4.79, -11.33, 22.12], [-4.86, -5.7, 22.16], [-3.21, -2.8, 23.05], [-3.19, -0.97, 23.02], [-3.23, -4.64, 22.98], [-4.78, -8.51, 23.89], [-4.75, -10.32, 23.96], [-4.84, -6.71, 24.05], [-6.4, -11.34, 24.78], [-6.41, -5.68, 25.22], [-4.85, -2.85, 25.57], [-4.73, -1.03, 25.58], [-4.76, -4.65, 25.71], [-8.03, -8.54, 7.48], [-8.03, -10.35, 7.44], [-8.04, -6.72, 7.45], [-3.21, -11.17, 8.32], [-3.22, -5.9, 8.32], [-1.6, -2.85, 9.31], [-1.6, -1.02, 9.17], [-1.61, -4.67, 9.17], [-3.21, -8.53, 10.18], [-3.21, -10.36, 10.18], [-3.21, -6.71, 10.18], [-4.82, -0.05, 11.05], [-1.61, -5.63, 11.05], [-3.21, -2.84, 11.96], [-3.21, -1.03, 11.99], [-3.21, -4.66, 11.99], [-8.03, -8.53, 12.89], [-8.03, -10.36, 12.89], [-8.03, -6.71, 12.89], [-6.42, 0.0, 13.82], [-3.21, -5.69, 13.82], [-1.61, -2.84, 14.74], [-1.61, -1.02, 14.74], [-1.61, -4.67, 14.74], [-3.21, -8.53, 15.67], [-3.21, -10.36, 15.67], [-3.21, -6.71, 15.67], [-4.82, 0.0, 16.6], [-8.03, -5.69, 16.6], [-6.42, -2.84, 17.52], [-6.42, -1.02, 17.52], [-6.42, -4.67, 17.52], [-8.03, -8.53, 18.45], [-8.03, -10.36, 18.45], [-8.03, -6.71, 18.45], [-6.42, 0.0, 19.38], [-3.21, -5.69, 19.38], [-1.61, -2.84, 20.31], [-1.61, -1.02, 20.31], [-1.61, -4.67, 20.31], [-3.2, -8.51, 21.24], [-3.2, -10.34, 21.2], [-3.21, -6.7, 21.24], [-8.04, -11.34, 22.13], [-7.99, -5.69, 22.18], [-6.42, -2.86, 23.13], [-6.42, -1.02, 23.05], [-6.41, -4.69, 23.1], [-8.07, -8.5, 23.93], [-8.07, -10.31, 24.0], [-8.04, -6.71, 24.07], [-6.41, -0.15, 24.91], [-3.25, -5.54, 24.77], [-1.5, -2.71, 25.44], [-1.67, -0.92, 25.73], [-1.62, -4.51, 25.51], [-0.4, -0.23, 48.55], [-1.05, -2.36, 48.38], [-4.49, -1.39, 47.47], [-1.23, -0.38, 46.57], [-1.83, -2.61, 46.37], [-9.2, -11.34, 44.92], [-6.67, -2.13, 44.65], [-3.49, -1.14, 43.73], [-0.28, -0.12, 42.8], [-0.88, -2.32, 42.45], [-3.95, -3.41, 41.27], [-5.62, -1.82, 40.92], [-2.41, -0.8, 40.0], [-8.83, -11.15, 39.06], [-6.22, -1.97, 38.71], [-2.87, -3.06, 37.53], [-4.54, -1.47, 37.18], [-1.33, -0.45, 36.26], [-3.47, -3.22, 35.32], [-5.14, -1.62, 34.97], [-1.79, -2.71, 33.79], [-3.46, -1.12, 33.44], [-0.28, -0.08, 32.5], [-2.46, -2.93, 31.61], [-4.14, -1.28, 31.35], [-0.81, -2.54, 30.07], [-2.46, -0.82, 29.78], [-9.07, -11.14, 28.5], [-1.55, -2.75, 27.99], [-3.23, -1.25, 27.76], [-5.76, -4.02, 48.55], [-6.4, -6.15, 48.38], [-3.42, -5.18, 47.47], [-6.59, -4.17, 46.57], [-7.19, -6.4, 46.37], [-4.91, -3.75, 44.92], [-5.6, -5.93, 44.65], [-2.42, -4.94, 43.73], [-5.63, -3.91, 42.8], [-6.23, -6.11, 42.45], [-2.88, -7.2, 41.27], [-4.55, -5.61, 40.92], [-1.34, -4.59, 40.0], [-4.55, -3.57, 39.06], [-5.15, -5.76, 38.71], [-8.22, -6.85, 37.53], [-3.47, -5.26, 37.18], [-6.68, -4.24, 36.26], [-2.4, -7.01, 35.32], [-4.07, -5.42, 34.97], [-7.14, -6.5, 33.79], [-2.39, -4.92, 33.44], [-5.61, -3.86, 32.59], [-7.81, -6.73, 31.65], [-3.07, -5.2, 31.36], [-6.06, -6.25, 29.4], [-1.38, -4.74, 29.76], [-4.68, -3.58, 28.96], [-6.85, -6.21, 27.36], [-2.34, -4.82, 27.79], [-4.68, -7.81, 48.55], [-5.33, -9.94, 48.38], [-8.77, -8.98, 47.47], [-5.52, -7.96, 46.57], [-6.12, -10.19, 46.37], [-3.84, -7.55, 44.92], [-4.53, -9.72, 44.65], [-7.77, -8.73, 43.73], [-4.56, -7.71, 42.8], [-5.16, -9.9, 42.45], [-8.23, -10.99, 41.27], [-3.48, -9.4, 40.92], [-6.69, -8.38, 40.0], [-3.48, -7.36, 39.06], [-4.08, -9.56, 38.71], [-7.15, -10.64, 37.53], [-8.82, -9.06, 37.18], [-5.61, -8.03, 36.26], [-7.75, -10.8, 35.32], [-3.0, -9.21, 34.97], [-6.07, -10.3, 33.79], [-7.74, -8.71, 33.44], [-4.56, -7.7, 32.49], [-6.72, -10.43, 31.57], [-8.43, -8.83, 31.34], [-5.13, -10.02, 29.78], [-6.89, -8.4, 29.43], [-3.61, -7.47, 28.49], [-5.97, -10.34, 27.69], [-7.73, -8.97, 27.55]], "largest_force_eV_per_A": 0.035}, "notes_on_the_results": {"warnings": ["The comparison with measurements had no search of the whole zone, and took every spin–orbit shift from r²SCAN, so it doesn't test how the edges of Bi₂O₂Se are found here."]}, "run_times": ["structure search with the learned potential PET-MAD and D3 (202 atoms): 857 s on 16 vCPUs (AMD EPYC).", "r²SCAN+rVV10 potentials and edges of a bulk crystal in our DFT code, 2 runs (5 to 8 atoms): 4 to 5 s each on 16 vCPUs (AMD EPYC).", "HSE06 band edges of a bulk crystal in our DFT code, 2 runs (5 to 8 atoms): 6 s each on 16 vCPUs (AMD EPYC).", "r²SCAN+rVV10 relaxation of a slab in our DFT code, 3 runs (90 to 202 atoms): 133 to 1,940 s each on 16 vCPUs (AMD EPYC).", "r²SCAN+rVV10 single point of a slab in our DFT code, 3 runs (90 to 202 atoms): 60 to 388 s each on 16 vCPUs (AMD EPYC).", "HSE06 band edges of CuScO₂, at listed points and over the zone, in our DFT code (8 atoms): 10 s on 16 vCPUs (AMD EPYC).", "HSE06 band edges of Bi₂O₂Se, at listed points and over the zone, in our DFT code (5 atoms): 14 s on 16 vCPUs (AMD EPYC).", "HSE06 band edges of Bi₂O₂Se over the zone, without and with spin–orbit coupling, each started from r²SCAN, in our DFT code (5 atoms): 34 s on 16 vCPUs (Intel Xeon)."]}